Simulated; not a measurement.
{"material": "F-43m AlSb(110) on F-43m GaN(110)", "family": "junctions of semiconductors and insulators", "design": {"substrate": "GaN F-43m", "film": "AlSb", "fit": 1}, "method": "One abrupt interface between two stoichiometric slabs in vacuum, at 0 K, with the film strained to the substrate. Indices are on the axes of each space group's standard setting. Each crystal was relaxed beforehand in r²SCAN+rVV10 in VASP. The learned potential PET-MAD ranked its faces and endings, and with D3 chose the arrangement, and but for magnetic metals and some other magnets set the film's thinning and inner displacements and each slab's far face, which DFT holds as they are. r²SCAN+rVV10 in our DFT code (PAW, 480 eV, dipole correction) relaxed up to 6 Å on each side of the interface, and the same atoms of each slab alone, for up to three pairs of endings. The values are those of the pair with the highest work of separation less the cost of its two cuts, which is the potential's less what the bare slabs gain in DFT. Band edges are those of the unstrained bulk crystals in HSE06, plus any spin–orbit shift from r²SCAN in VASP, lined up by the atoms' potentials in each slab's middle, and followed to the interface along any field there.", "check_against_measurements": {"summary": "The valence offsets were compared with published measurements on 103 pairs, whatever face was measured, and the conduction offsets on 40, many of them derived from measured gaps. They were 0.91 and 0.93 eV off (root mean square). Half of the valence offsets were within 0.38 eV, but 19 missed by over 1 eV, and the worst by 3.9 eV. Sorted afterwards, those with a face that is said to be made neutral by a partly filled plane, or with a warning of a field, did no better than predicting no change, and those with a gap of over 6 eV were about 1.2 eV off. The work and the dipole are unchecked. About a fifth of the library was added after this comparison: most of its magnets, ordered alloys and semimetals, every crystal of over 24 atoms, and those with Pr, Nd or a noble gas.", "properties": {"valence offset": {"bar": "missed, with a mean error in a change of 0.92 eV, against a bar of 0.35 and 1.76 for predicting no change", "least_change_taken_as_resolved": "0.95 eV"}, "conduction offset": {"bar": "missed, with a mean error in a change of 0.70 eV, against a bar of 0.35 and 1.42 for predicting no change", "least_change_taken_as_resolved": "0.95 eV"}}}, "known_limit": "Our DFT code often warns that a k-mesh, which is shifted off Γ, lacks the crystal's symmetry. For 107 bulk crystals with that warning, the HSE06 gaps were within 0.1 eV of VASP's. Its effect on the slabs is untested.", "warnings": ["Nothing tests how far the two crystals would react in time, or whether this interface could be grown. Other faces, endings or oxygen contents can give very different values."], "substrate": {"formula": "GaN", "space_group": "F-43m", "lattice_lengths_A": [4.497, 4.497, 4.497], "face": "(110)", "cells_in_the_ending": 1, "outer_planes_before_relaxing": "GaN, GaN at 1.6 Å", "on_the_relaxed_bare_face": "each element's outermost atom lies at a depth of 0.0 Å for N and 0.2 Å for Ga", "hse06_gap_eV": 3.0, "r2scan_rvv10_gap_without_spin_orbit_coupling_eV": 2.14, "spin_orbit_coupling_included": true, "bare_ionisation_energy_eV": 6.66, "bare_electron_affinity_eV": 3.66}, "film": {"formula": "AlSb", "space_group": "F-43m", "lattice_lengths_A": [6.165, 6.165, 6.165], "face": "(110)", "cells_in_the_ending": 1, "outer_planes_before_relaxing": "AlSb, AlSb at 2.2 Å", "on_the_relaxed_bare_face": "each element's outermost atom lies at a depth of 0.0 Å for Sb and 0.8 Å for Al", "note": "The lattice lengths are the unstrained crystal's, and the bare levels the strained film's.", "hse06_gap_eV": 1.55, "r2scan_rvv10_gap_without_spin_orbit_coupling_eV": 1.45, "spin_orbit_coupling_included": true, "bare_ionisation_energy_eV": 5.23, "bare_electron_affinity_eV": 3.67}, "fit": "1 cell of AlSb(110) on 2 of GaN(110), with [1-10] along [001], in 28.6 Å² and 70 atoms; the film is strained by +3.1% and +3.1% in the plane and −1.8% along its normal", "values": {"valence_offset_eV": 1.89, "conduction_offset_eV": 0.44, "work_of_separation_J_per_m2": 1.53, "shortest_distance_across_A": 1.91, "interface_dipole_eV": 0.45, "alignment": "staggered (type II), with the lower conduction edge in GaN and the higher valence edge in AlSb"}, "standard_errors": {}, "definitions": {"valence_offset_eV": "The film's valence edge less the substrate's.", "conduction_offset_eV": "The film's conduction edge less the substrate's.", "work_of_separation_J_per_m2": "The energy to part the interface into two relaxed slabs, with the film still strained.", "shortest_distance_across_A": "The shortest distance between an atom of the substrate and one of the film.", "interface_dipole_eV": "How far joining raises the film's levels against the substrate's, from where a common vacuum level puts them."}, "search": ["the learned potential PET-MAD, with D3's dispersion, relaxed 32 placings, and has a work of separation of 1.52 J/m² for this one", "GaN ends, before relaxing and in one cell of its face, in GaN, GaN at 1.6 Å", "AlSb ends, before relaxing and in one cell of its face, in AlSb, AlSb at 2.2 Å"], "other_endings": [], "bonding": "shortest distance across 1.91 Å (Al–N, the film's atom first); contacts within 1.17 times their covalent radii and 0.7 Å of both atoms' shortest: Al–N 3.5 per nm² at 1.91 Å, Sb–Ga 3.5 per nm² at 2.57 Å", "structure": {"cell_A": [[0.0, 4.497, 0.0], [-6.359, 0.0, 0.0], [0.0, 0.0, 56.0]], "symbols": "Ga N Ga N Ga N Ga N Ga N Ga N Ga N Ga N Ga N Ga N Ga N Ga N Ga N Ga N Ga N Ga N Ga N Ga N Ga N Ga N Ga N Ga N Ga N Ga N Al Sb Al Sb Al Sb Al Sb Al Sb Al Sb Al Sb Al Sb Al Sb Al Sb Al Sb", "substrate_atoms": 48, "positions_from_the_learned_potential_A": [[-1.59, 2.47, 7.72], [-6.36, 3.36, 7.49], [-3.18, 0.02, 9.05], [-1.59, 1.12, 9.09], [-1.59, 2.26, 10.7], [-3.18, 3.38, 10.67], [-3.18, 0.0, 12.26], [-1.59, 1.12, 12.26], [-1.59, 2.25, 13.85], [-3.18, 3.37, 13.85], [-0.0, 0.0, 15.44], [-1.59, 1.12, 15.44], [-1.59, 2.25, 17.03], [-0.0, 3.37, 17.03], [-3.18, 0.0, 18.62], [-1.59, 1.12, 18.62], [-1.59, 2.25, 20.19], [-3.18, 3.37, 20.21], [-3.18, 0.01, 21.79], [-1.59, 1.12, 21.77], [-1.61, 2.25, 23.37], [-3.19, 3.37, 23.38], [-3.09, 0.0, 24.95], [-1.6, 1.14, 24.9], [-4.77, 2.47, 7.72], [-3.18, 3.36, 7.49], [-6.36, 0.02, 9.05], [-4.77, 1.12, 9.09], [-4.77, 2.26, 10.7], [-6.36, 3.38, 10.67], [0.0, 0.0, 12.26], [-4.77, 1.12, 12.26], [-4.77, 2.25, 13.85], [0.0, 3.37, 13.85], [-3.18, 0.0, 15.44], [-4.77, 1.12, 15.44], [-4.77, 2.25, 17.03], [-3.18, 3.37, 17.03], [0.0, 0.0, 18.62], [-4.77, 1.12, 18.62], [-4.77, 2.24, 20.21], [-6.36, 3.36, 20.2], [-0.0, 0.01, 21.75], [-4.77, 1.13, 21.83], [-4.75, 2.26, 23.42], [-6.35, 3.35, 23.37], [-0.06, 0.2, 24.69], [-4.8, 1.09, 25.03], [-4.32, 1.32, 47.75], [-3.08, 3.56, 48.51], [-1.62, 3.56, 46.27], [-0.08, 1.31, 46.18], [-4.76, 1.31, 44.05], [-3.2, 3.55, 44.06], [-1.58, 3.54, 41.91], [-0.03, 1.3, 41.92], [-4.76, 1.3, 39.77], [-3.21, 3.54, 39.77], [-1.58, 3.54, 37.63], [-0.03, 1.3, 37.63], [-4.76, 1.3, 35.49], [-3.21, 3.54, 35.49], [-1.58, 3.54, 33.35], [-0.03, 1.3, 33.35], [-4.79, 1.3, 31.16], [-3.24, 3.55, 31.27], [-1.53, 3.56, 29.2], [-0.07, 1.32, 29.0], [-4.68, 1.38, 26.91], [-3.36, 3.59, 27.35]], "relaxed_positions_A": [[-1.59, 2.47, 7.72], [-6.36, 3.36, 7.49], [-3.18, 0.02, 9.05], [-1.59, 1.12, 9.09], [-1.59, 2.26, 10.7], [-3.18, 3.38, 10.67], [-3.18, 0.0, 12.26], [-1.59, 1.12, 12.26], [-1.59, 2.25, 13.85], [-3.18, 3.37, 13.85], [0.0, 0.0, 15.44], [-1.59, 1.12, 15.44], [-1.59, 2.25, 17.03], [0.0, 3.37, 17.03], [-3.18, 0.0, 18.62], [-1.59, 1.12, 18.62], [-1.59, 2.25, 20.2], [-3.18, 3.37, 20.21], [-3.18, 0.0, 21.8], [-1.59, 1.12, 21.77], [-1.61, 2.25, 23.39], [-3.19, 3.36, 23.38], [-3.08, -0.0, 24.96], [-1.59, 1.14, 24.92], [-4.77, 2.47, 7.72], [-3.18, 3.36, 7.49], [-6.36, 0.02, 9.05], [-4.77, 1.12, 9.09], [-4.77, 2.26, 10.7], [-6.36, 3.38, 10.67], [0.0, 0.0, 12.26], [-4.77, 1.12, 12.26], [-4.77, 2.25, 13.85], [0.0, 3.37, 13.85], [-3.18, 0.0, 15.44], [-4.77, 1.12, 15.44], [-4.77, 2.25, 17.03], [-3.18, 3.37, 17.03], [0.0, 0.0, 18.62], [-4.77, 1.12, 18.62], [-4.77, 2.24, 20.22], [-6.36, 3.36, 20.2], [-0.0, 0.01, 21.76], [-4.77, 1.13, 21.83], [-4.75, 2.26, 23.44], [-6.35, 3.35, 23.36], [-0.06, 0.18, 24.71], [-4.79, 1.08, 25.05], [-4.33, 1.35, 47.77], [-3.09, 3.59, 48.53], [-1.62, 3.59, 46.28], [-0.09, 1.34, 46.19], [-4.76, 1.33, 44.07], [-3.2, 3.58, 44.08], [-1.59, 3.57, 41.93], [-0.04, 1.32, 41.93], [-4.77, 1.32, 39.79], [-3.22, 3.57, 39.79], [-1.59, 3.57, 37.65], [-0.04, 1.32, 37.65], [-4.77, 1.32, 35.51], [-3.22, 3.57, 35.51], [-1.59, 3.57, 33.37], [-0.04, 1.32, 33.37], [-4.79, 1.32, 31.19], [-3.24, 3.57, 31.28], [-1.54, 3.59, 29.23], [-0.08, 1.34, 29.02], [-4.7, 1.36, 26.94], [-3.35, 3.57, 27.34]], "largest_force_eV_per_A": 0.032}, "run_times": ["structure search with the learned potential PET-MAD and D3 (70 atoms): 220 s on 16 vCPUs (AMD EPYC).", "r²SCAN+rVV10 potentials and edges of a bulk crystal in our DFT code, 2 runs (2 atoms): 6 to 8 s each on 16 vCPUs (AMD EPYC).", "HSE06 band edges of a bulk crystal in our DFT code, 2 runs (2 atoms): 4 to 15 s each on 16 vCPUs (AMD EPYC).", "r²SCAN+rVV10 relaxation of a slab in our DFT code, 3 runs (22 to 70 atoms): 28 to 138 s each on 16 vCPUs (AMD EPYC).", "r²SCAN+rVV10 single point of a slab in our DFT code, 3 runs (22 to 70 atoms): 20 to 115 s each on 16 vCPUs (AMD EPYC)."]}